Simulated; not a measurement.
{"material": "P4/nmm ThOSe(001) on P-4m2 InGaP₂(001) [zincblende (100)]", "family": "junctions of semiconductors and insulators", "design": {"substrate": "InGaP2", "film": "ThOSe", "fit": 1}, "method": "One abrupt interface between two stoichiometric slabs in vacuum, at 0 K, with the film strained to the substrate. Indices are on the axes of each space group's standard setting. Each crystal was relaxed beforehand in r²SCAN+rVV10 in VASP. The learned potential PET-MAD ranked its faces and endings, and with D3 chose the arrangement, and but for magnetic metals and some other magnets set the film's thinning and inner displacements and each slab's far face, which DFT holds as they are. r²SCAN+rVV10 in our DFT code (PAW, 480 eV, dipole correction) relaxed up to 6 Å on each side of the interface, and the same atoms of each slab alone, for up to three pairs of endings. The values are those of the pair with the highest work of separation less the cost of its two cuts, which is the potential's less what the bare slabs gain in DFT. Band edges are those of the unstrained bulk crystals in HSE06, plus any spin–orbit shift from r²SCAN in VASP, lined up by the atoms' potentials in each slab's middle, and followed to the interface along any field there.", "check_against_measurements": {"summary": "The valence offsets were compared with published measurements on 103 pairs, whatever face was measured, and the conduction offsets on 40, many of them derived from measured gaps. They were 0.91 and 0.93 eV off (root mean square). Half of the valence offsets were within 0.38 eV, but 19 missed by over 1 eV, and the worst by 3.9 eV. Sorted afterwards, those with a face that is said to be made neutral by a partly filled plane, or with a warning of a field, did no better than predicting no change, and those with a gap of over 6 eV were about 1.2 eV off. The work and the dipole are unchecked. About a fifth of the library was added after this comparison: most of its magnets, ordered alloys and semimetals, every crystal of over 24 atoms, and those with Pr, Nd or a noble gas.", "properties": {"valence offset": {"bar": "missed, with a mean error in a change of 0.92 eV, against a bar of 0.35 and 1.76 for predicting no change", "least_change_taken_as_resolved": "0.95 eV"}, "conduction offset": {"bar": "missed, with a mean error in a change of 0.70 eV, against a bar of 0.35 and 1.42 for predicting no change", "least_change_taken_as_resolved": "0.95 eV"}}}, "warnings": ["Under this face, InGaP₂'s ordered cell has planes with unlike shares of In and Ga, where a random alloy's are alike. So its bare levels and the values belong to this ordering and ending, and needn't be the alloy's.", "InGaP₂ is a small ordered cell, which stands for a crystal whose mixed atoms are usually disordered. Its gap and band edges may differ from a random one's by a few tenths of an eV.", "Nothing tests how far the two crystals would react in time, or whether this interface could be grown. Other faces, endings or oxygen contents can give very different values."], "caution": "Some of these results are doubtful; see the notes after them.", "substrate": {"formula": "InGaP2", "space_group": "P-4m2", "lattice_lengths_A": [3.985, 3.985, 5.709], "face": "(001)", "cells_in_the_ending": 2, "outer_planes_before_relaxing": "Ga, P₂ at 1.3 Å, In₂ at 2.9 Å", "on_the_relaxed_bare_face": "each element's outermost atom lies at a depth of 0.0 Å for Ga, 0.1 Å for P and 1.7 Å for In", "hse06_gap_eV": 1.78, "r2scan_rvv10_gap_without_spin_orbit_coupling_eV": 1.39, "spin_orbit_coupling_included": true, "bare_ionisation_energy_eV": 5.33, "bare_electron_affinity_eV": 3.55}, "film": {"formula": "ThOSe", "space_group": "P4/nmm", "lattice_lengths_A": [4.03, 4.03, 7.042], "face": "(001)", "cells_in_the_ending": 1, "outer_planes_before_relaxing": "Se, Th at 1.2 Å, O₂ at 2.5 Å", "on_the_relaxed_bare_face": "each element's outermost atom lies at a depth of 0.0 Å for Se, 1.3 Å for Th and 2.7 Å for O", "note": "The lattice lengths are the unstrained crystal's, and the bare levels the strained film's.", "hse06_gap_eV": 1.31, "r2scan_rvv10_gap_without_spin_orbit_coupling_eV": 1.17, "spin_orbit_coupling_included": true, "bare_ionisation_energy_eV": 6.31, "bare_electron_affinity_eV": 5.0}, "fit": "2 cells of ThOSe(001) on 2 of InGaP₂(001), with [1-10] along [110], in 31.8 Å² and 80 atoms; the film is strained by −1.1% and −1.1% in the plane and +1.5% along its normal", "values": {"valence_offset_eV": -0.92, "conduction_offset_eV": -1.38, "work_of_separation_J_per_m2": 0.8, "shortest_distance_across_A": 2.69, "interface_dipole_eV": 0.06, "alignment": "staggered (type II), with the lower conduction edge in ThOSe and the higher valence edge in InGaP₂"}, "standard_errors": {}, "definitions": {"valence_offset_eV": "The film's valence edge less the substrate's.", "conduction_offset_eV": "The film's conduction edge less the substrate's.", "work_of_separation_J_per_m2": "The energy to part the interface into two relaxed slabs, with the film still strained.", "shortest_distance_across_A": "The shortest distance between an atom of the substrate and one of the film.", "interface_dipole_eV": "How far joining raises the film's levels against the substrate's, from where a common vacuum level puts them."}, "search": ["the learned potential PET-MAD, with D3's dispersion, relaxed 32 placings of 2 pairs of endings, and has a work of separation of 0.82 J/m² for this one", "InGaP₂(001) is made neutral by a partly filled outer plane, and ends, before relaxing and in 2 cells of its face, in Ga, P₂ at 1.3 Å, In₂ at 2.9 Å", "ThOSe ends, before relaxing and in one cell of its face, in Se, Th at 1.2 Å, O₂ at 2.5 Å", "InGaP₂'s indices are on its ordered cell's axes, and its (001) is the (100) face of its parent zincblende"], "other_endings": ["in the same DFT with InGaP₂ ending in In, P₂ at 1.5 Å, Ga₂ at 2.9 Å, which ranks 0.13 J/m² behind: valence offset −1.14 eV, conduction offset −1.61 eV, dipole +0.28 eV and work of separation 0.74 J/m², with a bare ionisation energy of 4.89 eV for InGaP₂ and Se–In nearest across (its joined cell's furthest atom, of In, moved 1.07 Å; less sure, for charge in r²SCAN's own bands)"], "bonding": "shortest distance across 2.69 Å (Se–Ga, the film's atom first); contacts within 1.17 times their covalent radii and 0.7 Å of both atoms' shortest: Se–Ga 6.3 per nm² at 2.69 Å, Th–P 6.3 per nm² at 3.41 Å", "structure": {"cell_A": [[3.985, 3.985, 0.0], [-3.985, 3.985, 0.0], [0.0, 0.0, 64.0]], "symbols": "Ga P P In In P P Ga Ga P P In In P P Ga Ga P P In In P P Ga Ga P P In In P P Ga Se Th O O Th Se Se Th O O Th Se Se Th O O Th Se Se Th O O Th Se Se Th O O Th Se Se Th O O Th Se Se Th O O Th Se Se Th O O Th Se", "substrate_atoms": 32, "positions_from_the_learned_potential_A": [[-1.99, 5.98, 7.4], [1.99, 4.18, 7.49], [-1.99, 3.79, 7.49], [-0.0, 7.97, 9.12], [-0.0, 3.98, 9.13], [0.0, 5.97, 10.69], [-0.0, 1.99, 10.69], [1.99, 1.99, 11.98], [-1.99, 1.99, 11.98], [1.99, 3.98, 13.29], [-1.99, 3.98, 13.29], [0.0, 0.0, 14.84], [0.0, 3.98, 14.84], [0.0, 5.98, 16.39], [0.0, 1.99, 16.39], [1.99, 1.99, 17.69], [-1.99, 1.99, 17.69], [1.99, 3.98, 19.0], [-1.99, 3.98, 19.0], [0.0, 0.0, 20.55], [0.0, 3.98, 20.55], [0.0, 5.98, 22.09], [0.0, 1.99, 22.09], [1.99, 1.99, 23.4], [-1.99, 1.99, 23.4], [1.99, 3.99, 24.69], [-1.99, 3.98, 24.69], [-0.0, 0.0, 26.25], [0.0, 3.98, 26.26], [-0.21, 5.98, 27.83], [0.21, 1.99, 27.83], [-1.99, 2.0, 28.25], [0.0, 1.99, 56.6], [2.0, 3.98, 55.3], [0.01, 3.99, 53.99], [-1.98, 5.98, 53.99], [0.01, 1.99, 52.64], [2.0, 3.98, 51.42], [0.01, 1.99, 49.46], [2.0, 3.98, 48.22], [0.01, 3.98, 46.87], [-1.99, 5.98, 46.87], [0.01, 1.99, 45.52], [2.0, 3.98, 44.28], [0.01, 1.99, 42.32], [2.0, 3.98, 41.07], [0.01, 3.98, 39.72], [-1.99, 5.98, 39.73], [0.01, 1.99, 38.38], [2.0, 3.98, 37.13], [0.01, 1.99, 35.17], [2.0, 3.99, 33.96], [0.01, 3.98, 32.61], [-1.98, 5.98, 32.58], [0.0, 1.99, 31.29], [2.0, 4.03, 30.06], [0.0, 5.98, 56.6], [-1.99, 3.98, 55.3], [-3.98, 3.99, 53.99], [-1.98, 1.99, 53.99], [0.01, 5.98, 52.64], [-1.99, 3.98, 51.42], [0.01, 5.98, 49.46], [-1.99, 3.98, 48.22], [-3.98, 3.98, 46.87], [-1.99, 1.99, 46.87], [0.01, 5.98, 45.52], [-1.99, 3.98, 44.28], [0.01, 5.98, 42.32], [-1.99, 3.98, 41.07], [-3.98, 3.98, 39.72], [-1.99, 1.99, 39.73], [0.01, 5.98, 38.38], [-1.99, 3.98, 37.13], [0.01, 5.98, 35.17], [-1.99, 3.98, 33.96], [-3.98, 3.98, 32.61], [-1.98, 1.99, 32.64], [0.0, 5.98, 31.29], [-1.99, 3.93, 30.06]], "relaxed_positions_A": [[-1.99, 5.98, 7.4], [1.99, 4.18, 7.49], [-1.99, 3.79, 7.49], [-0.0, 7.97, 9.12], [-0.0, 3.98, 9.13], [0.0, 5.97, 10.69], [-0.0, 1.99, 10.69], [1.99, 1.99, 11.98], [-1.99, 1.99, 11.98], [1.99, 3.98, 13.29], [-1.99, 3.98, 13.29], [0.0, 0.0, 14.84], [0.0, 3.98, 14.84], [0.0, 5.98, 16.39], [0.0, 1.99, 16.39], [1.99, 1.99, 17.69], [-1.99, 1.99, 17.69], [1.99, 3.98, 19.0], [-1.99, 3.98, 19.0], [0.0, 0.0, 20.55], [0.0, 3.98, 20.55], [0.0, 5.98, 22.09], [0.0, 1.99, 22.09], [1.99, 1.99, 23.4], [-1.99, 1.99, 23.4], [1.99, 3.99, 24.7], [-1.99, 3.98, 24.7], [0.0, -0.0, 26.26], [0.0, 3.98, 26.26], [-0.21, 5.98, 27.84], [0.22, 1.99, 27.84], [-1.99, 1.99, 28.17], [-0.0, 2.0, 56.6], [1.99, 3.99, 55.3], [0.01, 3.99, 53.99], [-1.99, 5.98, 53.99], [0.0, 1.99, 52.64], [1.99, 3.98, 51.42], [0.0, 1.99, 49.46], [1.99, 3.98, 48.22], [0.0, 3.99, 46.87], [-1.99, 5.98, 46.87], [0.0, 1.99, 45.53], [1.99, 3.98, 44.28], [0.0, 1.99, 42.32], [1.99, 3.98, 41.07], [0.0, 3.99, 39.73], [-1.99, 5.98, 39.73], [0.0, 1.99, 38.38], [1.99, 3.98, 37.13], [0.0, 1.99, 35.17], [1.99, 3.99, 33.93], [0.0, 3.98, 32.6], [-1.99, 5.98, 32.57], [0.0, 1.99, 31.25], [1.99, 4.02, 30.01], [-0.0, 5.98, 56.6], [-1.99, 3.99, 55.3], [-3.98, 3.99, 53.99], [-1.99, 1.99, 53.99], [0.0, 5.98, 52.64], [-1.99, 3.98, 51.42], [0.0, 5.98, 49.46], [-1.99, 3.98, 48.22], [-3.98, 3.99, 46.87], [-1.99, 1.99, 46.87], [0.0, 5.98, 45.53], [-1.99, 3.98, 44.28], [0.0, 5.98, 42.32], [-1.99, 3.98, 41.07], [-3.98, 3.99, 39.73], [-1.99, 1.99, 39.73], [0.0, 5.98, 38.38], [-1.99, 3.98, 37.13], [0.0, 5.98, 35.17], [-1.99, 3.98, 33.93], [-3.98, 3.98, 32.6], [-1.99, 1.99, 32.61], [0.0, 5.98, 31.25], [-1.99, 3.95, 30.01]], "largest_force_eV_per_A": 0.01}, "notes_on_the_results": {"warnings": ["InGaP₂'s bare levels, and so the dipole, are those of its partly filled plane, and may be far from a real surface's. So may the line-up, where the crystals hardly bond."]}, "run_times": ["structure search with the learned potential PET-MAD and D3 (80 atoms): 127 s on 16 vCPUs (AMD EPYC).", "r²SCAN+rVV10 potentials and edges of a bulk crystal in our DFT code, 2 runs (4 to 6 atoms): 5 to 6 s each on 16 vCPUs (AMD EPYC).", "HSE06 band edges of a bulk crystal in our DFT code, 2 runs (4 to 6 atoms): 8 to 9 s each on 16 vCPUs (AMD EPYC).", "r²SCAN+rVV10 relaxation of a slab in our DFT code, 5 runs (32 to 80 atoms): 30 to 281 s each on 16 vCPUs (AMD EPYC).", "r²SCAN+rVV10 single point of a slab in our DFT code, 5 runs (32 to 80 atoms): 13 to 108 s each on 16 vCPUs (AMD EPYC)."]}